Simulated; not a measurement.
{"material": "Cm InGa₃N₄(010) [wurtzite (11-20)] on Pm-3m PbTiO₃(100)", "family": "junctions of semiconductors and insulators", "design": {"substrate": "PbTiO3 Pm-3m", "film": "InGa3N4", "fit": 1}, "method": "One abrupt interface between two stoichiometric slabs in vacuum, at 0 K, with the film strained to the substrate. Indices are on the axes of each space group's standard setting. Each crystal was relaxed beforehand in r²SCAN+rVV10 in VASP. The learned potential PET-MAD ranked its faces and endings, and with D3 chose the arrangement, and but for magnetic metals and some other magnets set the film's thinning and inner displacements and each slab's far face, which DFT holds as they are. r²SCAN+rVV10 in our DFT code (PAW, 480 eV, dipole correction) relaxed up to 6 Å on each side of the interface, and the same atoms of each slab alone, for up to three pairs of endings. The values are those of the pair with the highest work of separation less the cost of its two cuts, which is the potential's less what the bare slabs gain in DFT. Band edges are those of the unstrained bulk crystals in HSE06, plus any spin–orbit shift from r²SCAN in VASP, lined up by the atoms' potentials in each slab's middle, and followed to the interface along any field there.", "check_against_measurements": {"summary": "The valence offsets were compared with published measurements on 103 pairs, whatever face was measured, and the conduction offsets on 40, many of them derived from measured gaps. They were 0.91 and 0.93 eV off (root mean square). Half of the valence offsets were within 0.38 eV, but 19 missed by over 1 eV, and the worst by 3.9 eV. Sorted afterwards, those with a face that is said to be made neutral by a partly filled plane, or with a warning of a field, did no better than predicting no change, and those with a gap of over 6 eV were about 1.2 eV off. The work and the dipole are unchecked. About a fifth of the library was added after this comparison: most of its magnets, ordered alloys and semimetals, every crystal of over 24 atoms, and those with Pr, Nd or a noble gas.", "properties": {"valence offset": {"bar": "missed, with a mean error in a change of 0.92 eV, against a bar of 0.35 and 1.76 for predicting no change", "least_change_taken_as_resolved": "0.95 eV"}, "conduction offset": {"bar": "missed, with a mean error in a change of 0.70 eV, against a bar of 0.35 and 1.42 for predicting no change", "least_change_taken_as_resolved": "0.95 eV"}}}, "known_limit": "Our DFT code often warns that a k-mesh, which is shifted off Γ, lacks the crystal's symmetry. For 107 bulk crystals with that warning, the HSE06 gaps were within 0.1 eV of VASP's. Its effect on the slabs is untested.", "warnings": ["InGa₃N₄ is a small ordered cell, which stands for a crystal whose mixed atoms are usually disordered. Its gap and band edges may differ from a random one's by a few tenths of an eV.", "Nothing tests how far the two crystals would react in time, or whether this interface could be grown. Other faces, endings or oxygen contents can give very different values."], "substrate": {"formula": "PbTiO3", "space_group": "Pm-3m", "lattice_lengths_A": [3.93, 3.93, 3.93], "face": "(100)", "cells_in_the_ending": 1, "outer_planes_before_relaxing": "TiO₂, PbO at 2.0 Å", "on_the_relaxed_bare_face": "each element's outermost atom lies at a depth of 0.0 Å for O, 0.2 Å for Ti and 1.7 Å for Pb", "hse06_gap_eV": 2.71, "r2scan_rvv10_gap_without_spin_orbit_coupling_eV": 1.91, "spin_orbit_coupling_included": true, "bare_ionisation_energy_eV": 6.4, "bare_electron_affinity_eV": 3.7}, "film": {"formula": "InGa3N4", "space_group": "Cm", "lattice_lengths_A": [12.058, 3.263, 5.677], "face": "(010)", "cells_in_the_ending": 1, "outer_planes_before_relaxing": "InGa₃N₄, InGa₃N₄ at 1.6 Å", "on_the_relaxed_bare_face": "each element's outermost atom lies at a depth of 0.0 Å for N, 0.1 Å for In and 0.4 Å for Ga", "note": "The lattice lengths are the unstrained crystal's, and the bare levels the strained film's.", "hse06_gap_eV": 2.19, "r2scan_rvv10_gap_without_spin_orbit_coupling_eV": 1.36, "spin_orbit_coupling_included": true, "bare_ionisation_energy_eV": 6.22, "bare_electron_affinity_eV": 4.04}, "fit": "1 cell of InGa₃N₄(010) on 4 of PbTiO₃(100), with [001] along [011], in 61.8 Å² and 212 atoms; the film is strained by +4.2% and −2.1% in the plane and −0.2% along its normal", "values": {"valence_offset_eV": 0.38, "conduction_offset_eV": -0.14, "work_of_separation_J_per_m2": 2.44, "shortest_distance_across_A": 1.96, "interface_dipole_eV": 0.2, "alignment": "between types I and II, as the two conduction edges are nearly level"}, "standard_errors": {}, "definitions": {"valence_offset_eV": "The film's valence edge less the substrate's.", "conduction_offset_eV": "The film's conduction edge less the substrate's.", "work_of_separation_J_per_m2": "The energy to part the interface into two relaxed slabs, with the film still strained.", "shortest_distance_across_A": "The shortest distance between an atom of the substrate and one of the film.", "interface_dipole_eV": "How far joining raises the film's levels against the substrate's, from where a common vacuum level puts them."}, "search": ["the learned potential PET-MAD, with D3's dispersion, relaxed 32 placings of 2 pairs of endings, and has a work of separation of 2.33 J/m² for this one", "PbTiO₃ ends, before relaxing and in one cell of its face, in TiO₂, PbO at 2.0 Å", "InGa₃N₄ ends, before relaxing and in one cell of its face, in InGa₃N₄, InGa₃N₄ at 1.6 Å", "InGa₃N₄'s indices are on its ordered cell's axes, and its (010) is the (11-20) face of its parent wurtzite"], "other_endings": ["in the same DFT with PbTiO₃ ending in PbO, TiO₂ at 2.0 Å, which ranks 0.92 J/m² behind: valence offset +0.61 eV, conduction offset +0.09 eV, dipole +1.53 eV and work of separation 1.47 J/m², with a bare ionisation energy of 5.30 eV for PbTiO₃ and Ga–O nearest across (its joined cell's furthest atom, of N, moved 0.25 Å)"], "bonding": "shortest distance across 1.96 Å (N–Ti, the film's atom first); contacts within 1.17 times their covalent radii and 0.7 Å of both atoms' shortest: N–Ti 6.5 per nm² at 1.96–2.06 Å, Ga–O 4.9 per nm² at 2.02–2.05 Å, In–O 3.2 per nm² at 2.18–2.43 Å", "structure": {"cell_A": [[3.93, 3.93, 0.0], [-7.859, 7.859, 0.0], [0.0, 0.0, 53.76]], "symbols": "Pb O Ti O O Pb O Ti O O Pb O Ti O O Pb O Ti O O Pb O Ti O O Pb O Ti O O Pb O Ti O O Pb O Ti O O Pb O Ti O O Pb O Ti O O Pb O Ti O O Pb O Ti O O Pb O Ti O O Pb O Ti O O Pb O Ti O O Pb O Ti O O Pb O Ti O O Pb O Ti O O Pb O Ti O O Pb O Ti O O In Ga Ga Ga N N N N In Ga Ga Ga N N N N In Ga Ga Ga N N N N In Ga Ga Ga N N N N In Ga Ga Ga N N N N In Ga Ga Ga N N N N In Ga Ga Ga N N N N In Ga Ga Ga N N N N In Ga Ga Ga N N N N In Ga Ga Ga N N N N In Ga Ga Ga N N N N In Ga Ga Ga N N N N In Ga Ga Ga N N N N In Ga Ga Ga N N N N", "substrate_atoms": 100, "positions_from_the_learned_potential_A": [[-3.49, 3.98, 6.53], [-2.1, 5.89, 6.52], [-1.84, 5.92, 8.39], [-3.97, 5.86, 8.44], [-2.09, 3.92, 8.4], [-3.72, 3.96, 10.45], [-2.05, 5.88, 10.42], [-1.96, 5.89, 12.38], [-3.93, 5.89, 12.38], [-1.96, 3.93, 12.38], [-3.93, 3.93, 14.34], [-1.96, 5.89, 14.34], [-1.96, 5.89, 16.31], [-3.93, 5.89, 16.31], [-1.96, 3.93, 16.31], [-3.93, 3.93, 18.27], [-1.96, 5.89, 18.27], [-2.02, 5.99, 20.24], [-3.9, 5.89, 20.29], [-1.95, 3.9, 20.28], [-4.04, 4.12, 22.21], [-1.73, 5.99, 22.19], [-2.07, 6.09, 24.18], [-3.83, 6.16, 23.82], [-2.16, 3.86, 23.92], [-3.49, 7.91, 6.53], [-2.1, 9.82, 6.52], [-5.77, 5.92, 8.39], [-3.97, 9.79, 8.44], [-2.09, 7.85, 8.4], [-3.72, 7.89, 10.45], [-2.05, 9.81, 10.42], [-1.96, 9.82, 12.38], [-3.93, 9.82, 12.38], [-1.96, 7.86, 12.38], [-3.93, 7.86, 14.34], [-1.96, 9.82, 14.34], [-1.96, 9.82, 16.31], [-3.93, 9.82, 16.31], [-1.96, 7.86, 16.31], [-3.93, 7.86, 18.27], [-1.96, 9.82, 18.27], [-2.06, 9.86, 20.22], [-3.91, 9.77, 20.15], [-1.9, 7.84, 20.12], [-4.15, 7.97, 22.18], [-2.06, 9.56, 22.22], [-2.14, 9.88, 24.17], [-3.9, 9.19, 24.6], [-1.36, 7.84, 24.54], [-7.42, 7.91, 6.53], [1.83, 1.96, 6.52], [-5.77, 9.85, 8.39], [-0.04, 1.93, 8.44], [-6.02, 7.85, 8.4], [-7.65, 7.89, 10.45], [1.88, 1.95, 10.42], [1.96, 1.96, 12.38], [0.0, 1.96, 12.38], [-5.89, 7.86, 12.38], [0.0, 0.0, 14.34], [1.96, 1.96, 14.34], [1.96, 1.96, 16.31], [0.0, 1.96, 16.31], [-5.89, 7.86, 16.31], [0.0, 0.0, 18.27], [1.96, 1.96, 18.27], [1.9, 2.05, 20.22], [0.04, 1.95, 20.25], [-5.89, 7.83, 20.29], [3.79, 4.05, 22.15], [-5.67, 9.93, 22.26], [1.9, 2.11, 24.23], [0.12, 2.38, 24.06], [-6.18, 7.76, 23.91], [0.44, 3.98, 6.53], [1.83, 5.89, 6.52], [-1.84, 1.99, 8.39], [-0.04, 5.86, 8.44], [1.84, 3.92, 8.4], [0.21, 3.96, 10.45], [1.88, 5.88, 10.42], [-1.96, 1.96, 12.38], [0.0, 5.89, 12.38], [1.96, 3.93, 12.38], [0.0, 3.93, 14.34], [-1.96, 1.96, 14.34], [-1.96, 1.96, 16.31], [0.0, 5.89, 16.31], [1.96, 3.93, 16.31], [0.0, 3.93, 18.27], [-1.96, 1.96, 18.27], [1.88, 5.95, 20.22], [0.04, 5.84, 20.15], [2.03, 3.9, 20.14], [-0.17, 4.07, 22.16], [1.96, 5.65, 22.21], [1.83, 5.96, 24.16], [0.05, 5.44, 24.33], [2.61, 3.87, 24.53], [-2.96, 9.91, 47.09], [1.84, 2.96, 46.81], [0.9, 5.87, 46.84], [-2.1, 6.86, 46.77], [3.57, 3.6, 47.05], [0.45, 4.11, 47.24], [-0.29, 7.29, 46.92], [-3.57, 7.93, 47.09], [-0.87, 4.0, 45.59], [-4.08, 4.64, 45.46], [-4.72, 7.9, 45.53], [-0.17, 0.77, 45.48], [-2.37, 5.53, 45.41], [-5.41, 6.1, 45.57], [-6.19, 9.39, 45.47], [-1.69, 2.07, 45.46], [-2.79, 9.94, 43.87], [1.81, 2.69, 43.81], [1.13, 5.93, 43.82], [-2.18, 6.67, 43.8], [3.54, 3.62, 43.83], [0.45, 4.12, 43.89], [-0.32, 7.41, 43.81], [-3.67, 8.0, 43.85], [-0.84, 4.05, 42.22], [-4.09, 4.62, 42.22], [-4.75, 7.91, 42.22], [-0.22, 0.77, 42.22], [-2.37, 5.57, 42.22], [-5.41, 6.09, 42.22], [-6.21, 9.36, 42.22], [-1.7, 2.11, 42.22], [-2.81, 9.94, 40.59], [1.81, 2.66, 40.59], [1.14, 5.94, 40.59], [-2.19, 6.66, 40.59], [3.52, 3.61, 40.59], [0.49, 4.13, 40.59], [-0.32, 7.4, 40.59], [-3.67, 8.01, 40.59], [-0.84, 4.05, 38.96], [-4.09, 4.62, 38.96], [-4.75, 7.91, 38.96], [-0.22, 0.77, 38.96], [-2.37, 5.57, 38.96], [-5.41, 6.09, 38.96], [-6.21, 9.36, 38.96], [-1.7, 2.11, 38.96], [-2.81, 9.94, 37.33], [1.81, 2.66, 37.33], [1.14, 5.94, 37.33], [-2.19, 6.66, 37.33], [3.52, 3.61, 37.33], [0.49, 4.13, 37.33], [-0.32, 7.4, 37.33], [-3.67, 8.01, 37.33], [-0.84, 4.05, 35.71], [-4.09, 4.62, 35.71], [-4.75, 7.91, 35.71], [-0.22, 0.77, 35.71], [-2.37, 5.57, 35.71], [-5.41, 6.09, 35.71], [-6.21, 9.36, 35.71], [-1.7, 2.11, 35.71], [-2.81, 9.94, 34.08], [1.81, 2.66, 34.08], [1.14, 5.94, 34.08], [-2.19, 6.66, 34.08], [3.52, 3.61, 34.08], [0.49, 4.13, 34.08], [-0.32, 7.4, 34.08], [-3.67, 8.01, 34.08], [-0.84, 4.05, 32.45], [-4.09, 4.62, 32.45], [-4.75, 7.91, 32.45], [-0.22, 0.77, 32.45], [-2.37, 5.57, 32.45], [-5.41, 6.09, 32.45], [-6.21, 9.36, 32.45], [-1.7, 2.11, 32.45], [-2.81, 9.94, 30.82], [1.81, 2.66, 30.82], [1.14, 5.94, 30.82], [-2.19, 6.66, 30.82], [3.52, 3.61, 30.82], [0.49, 4.13, 30.82], [-0.32, 7.4, 30.82], [-3.67, 8.01, 30.82], [-0.83, 4.05, 29.17], [-4.09, 4.64, 29.22], [-4.74, 7.91, 29.2], [-0.22, 0.77, 29.22], [-2.37, 5.57, 29.21], [-5.41, 6.1, 29.18], [-6.22, 9.36, 29.22], [-1.7, 2.12, 29.21], [-2.79, 9.97, 27.54], [1.78, 2.66, 27.63], [1.15, 5.97, 27.6], [-2.18, 6.64, 27.59], [3.5, 3.55, 27.62], [0.51, 4.15, 27.52], [-0.33, 7.38, 27.58], [-3.61, 8.03, 27.59], [-0.7, 4.04, 25.82], [-4.13, 4.67, 26.06], [-4.74, 8.03, 26.02], [-0.26, 0.75, 26.07], [-2.35, 5.46, 26.06], [-5.33, 6.2, 25.97], [-6.26, 9.27, 26.12], [-1.61, 2.13, 26.09]], "relaxed_positions_A": [[-3.49, 3.98, 6.53], [-2.1, 5.89, 6.52], [-1.84, 5.92, 8.39], [-3.97, 5.86, 8.44], [-2.09, 3.92, 8.4], [-3.72, 3.96, 10.45], [-2.05, 5.88, 10.42], [-1.96, 5.89, 12.38], [-3.93, 5.89, 12.38], [-1.96, 3.93, 12.38], [-3.93, 3.93, 14.34], [-1.96, 5.89, 14.34], [-1.96, 5.89, 16.31], [-3.93, 5.89, 16.31], [-1.96, 3.93, 16.31], [-3.93, 3.93, 18.27], [-1.96, 5.89, 18.27], [-2.02, 5.99, 20.25], [-3.91, 5.91, 20.3], [-1.97, 3.9, 20.29], [-4.05, 4.1, 22.21], [-1.74, 6.0, 22.19], [-2.08, 6.08, 24.2], [-3.84, 6.17, 23.83], [-2.19, 3.86, 23.93], [-3.49, 7.91, 6.53], [-2.1, 9.82, 6.52], [-5.77, 5.92, 8.39], [-3.97, 9.79, 8.44], [-2.09, 7.85, 8.4], [-3.72, 7.89, 10.45], [-2.05, 9.81, 10.42], [-1.96, 9.82, 12.38], [-3.93, 9.82, 12.38], [-1.96, 7.86, 12.38], [-3.93, 7.86, 14.34], [-1.96, 9.82, 14.34], [-1.96, 9.82, 16.31], [-3.93, 9.82, 16.31], [-1.96, 7.86, 16.31], [-3.93, 7.86, 18.27], [-1.96, 9.82, 18.27], [-2.05, 9.86, 20.22], [-3.91, 9.76, 20.15], [-1.9, 7.84, 20.13], [-4.12, 7.97, 22.17], [-2.08, 9.56, 22.22], [-2.13, 9.9, 24.18], [-3.89, 9.19, 24.6], [-1.36, 7.81, 24.55], [-7.42, 7.91, 6.53], [1.83, 1.96, 6.52], [-5.77, 9.85, 8.39], [-0.04, 1.93, 8.44], [-6.02, 7.85, 8.4], [-7.65, 7.89, 10.45], [1.88, 1.95, 10.42], [1.96, 1.96, 12.38], [0.0, 1.96, 12.38], [-5.89, 7.86, 12.38], [0.0, 0.0, 14.34], [1.96, 1.96, 14.34], [1.96, 1.96, 16.31], [0.0, 1.96, 16.31], [-5.89, 7.86, 16.31], [0.0, 0.0, 18.27], [1.96, 1.96, 18.27], [1.91, 2.05, 20.22], [0.04, 1.96, 20.27], [-5.91, 7.83, 20.3], [3.8, 4.04, 22.15], [-5.68, 9.93, 22.27], [1.91, 2.11, 24.23], [0.12, 2.41, 24.07], [-6.2, 7.76, 23.93], [0.44, 3.98, 6.53], [1.83, 5.89, 6.52], [-1.84, 1.99, 8.39], [-0.04, 5.86, 8.44], [1.84, 3.92, 8.4], [0.21, 3.96, 10.45], [1.88, 5.88, 10.42], [-1.96, 1.96, 12.38], [0.0, 5.89, 12.38], [1.96, 3.93, 12.38], [0.0, 3.93, 14.34], [-1.96, 1.96, 14.34], [-1.96, 1.96, 16.31], [0.0, 5.89, 16.31], [1.96, 3.93, 16.31], [0.0, 3.93, 18.27], [-1.96, 1.96, 18.27], [1.88, 5.95, 20.22], [0.03, 5.82, 20.15], [2.04, 3.9, 20.15], [-0.16, 4.07, 22.15], [1.96, 5.65, 22.22], [1.83, 5.98, 24.16], [0.06, 5.43, 24.32], [2.62, 3.85, 24.54], [-2.95, 9.9, 47.1], [1.84, 2.96, 46.82], [0.91, 5.86, 46.85], [-2.1, 6.85, 46.78], [3.57, 3.6, 47.06], [0.46, 4.1, 47.25], [-0.29, 7.29, 46.92], [-3.56, 7.93, 47.1], [-0.87, 3.99, 45.6], [-4.08, 4.63, 45.47], [-4.71, 7.89, 45.54], [-0.16, 0.77, 45.49], [-2.37, 5.53, 45.42], [-5.41, 6.09, 45.57], [-6.18, 9.38, 45.48], [-1.69, 2.06, 45.47], [-2.79, 9.94, 43.88], [1.81, 2.68, 43.81], [1.13, 5.92, 43.83], [-2.17, 6.66, 43.81], [3.54, 3.61, 43.84], [0.46, 4.11, 43.9], [-0.32, 7.4, 43.82], [-3.66, 7.99, 43.86], [-0.84, 4.04, 42.23], [-4.08, 4.62, 42.23], [-4.75, 7.9, 42.23], [-0.22, 0.76, 42.23], [-2.37, 5.57, 42.23], [-5.4, 6.09, 42.23], [-6.21, 9.36, 42.23], [-1.7, 2.1, 42.23], [-2.8, 9.94, 40.6], [1.81, 2.65, 40.6], [1.14, 5.94, 40.6], [-2.19, 6.66, 40.6], [3.52, 3.6, 40.6], [0.49, 4.12, 40.6], [-0.32, 7.39, 40.6], [-3.66, 8.0, 40.6], [-0.84, 4.04, 38.97], [-4.08, 4.62, 38.97], [-4.75, 7.9, 38.97], [-0.22, 0.76, 38.97], [-2.37, 5.57, 38.97], [-5.4, 6.09, 38.97], [-6.21, 9.36, 38.97], [-1.7, 2.1, 38.97], [-2.8, 9.94, 37.34], [1.81, 2.65, 37.34], [1.14, 5.94, 37.34], [-2.19, 6.66, 37.34], [3.52, 3.6, 37.34], [0.49, 4.12, 37.34], [-0.32, 7.39, 37.34], [-3.66, 8.0, 37.34], [-0.84, 4.04, 35.71], [-4.08, 4.62, 35.71], [-4.75, 7.9, 35.71], [-0.22, 0.76, 35.71], [-2.37, 5.57, 35.71], [-5.4, 6.09, 35.71], [-6.21, 9.36, 35.71], [-1.7, 2.1, 35.71], [-2.8, 9.94, 34.09], [1.81, 2.65, 34.09], [1.14, 5.94, 34.09], [-2.19, 6.66, 34.09], [3.52, 3.6, 34.09], [0.49, 4.12, 34.09], [-0.32, 7.39, 34.09], [-3.66, 8.0, 34.09], [-0.84, 4.04, 32.46], [-4.08, 4.62, 32.46], [-4.75, 7.9, 32.46], [-0.22, 0.76, 32.46], [-2.37, 5.57, 32.46], [-5.4, 6.09, 32.46], [-6.21, 9.36, 32.46], [-1.7, 2.1, 32.46], [-2.8, 9.94, 30.83], [1.81, 2.65, 30.83], [1.14, 5.94, 30.83], [-2.19, 6.66, 30.83], [3.52, 3.6, 30.83], [0.49, 4.12, 30.83], [-0.32, 7.39, 30.83], [-3.66, 8.0, 30.83], [-0.83, 4.05, 29.17], [-4.09, 4.63, 29.22], [-4.73, 7.9, 29.2], [-0.22, 0.76, 29.23], [-2.37, 5.56, 29.22], [-5.4, 6.09, 29.19], [-6.22, 9.35, 29.24], [-1.69, 2.11, 29.23], [-2.78, 9.97, 27.53], [1.79, 2.65, 27.63], [1.16, 5.96, 27.6], [-2.17, 6.63, 27.59], [3.51, 3.55, 27.63], [0.52, 4.14, 27.54], [-0.33, 7.38, 27.59], [-3.6, 8.02, 27.59], [-0.67, 4.03, 25.81], [-4.12, 4.65, 26.05], [-4.73, 8.02, 26.02], [-0.26, 0.74, 26.07], [-2.35, 5.45, 26.07], [-5.31, 6.19, 25.98], [-6.25, 9.26, 26.14], [-1.6, 2.13, 26.09]], "largest_force_eV_per_A": 0.015}, "run_times": ["structure search with the learned potential PET-MAD and D3 (212 atoms): 689 s on 16 vCPUs (AMD EPYC).", "r²SCAN+rVV10 potentials and edges of a bulk crystal in our DFT code, 2 runs (5 to 8 atoms): 7 to 13 s each on 16 vCPUs (AMD EPYC).", "HSE06 band edges of a bulk crystal in our DFT code, 2 runs (5 to 8 atoms): 5 to 9 s each on 16 vCPUs (AMD EPYC, Intel Xeon).", "r²SCAN+rVV10 relaxation of a slab in our DFT code, 5 runs (100 to 212 atoms): 135 to 1,063 s each on 16 vCPUs (Intel Xeon).", "r²SCAN+rVV10 single point of a slab in our DFT code, 5 runs (100 to 212 atoms): 59 to 406 s each on 16 vCPUs (Intel Xeon)."]}